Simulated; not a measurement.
{"property": "binding of a point defect to a dislocation", "host": "Mo", "host_structure": "bcc", "dislocation": "1/2⟨111⟩ 71° mixed dislocation", "burgers_vector": "1/2⟨111⟩, 2.71 Å long", "line": "⟨111⟩", "glide_plane": "{110}", "defect": "Ir in place of Mo", "series": ["Substitutes for Mo, and its vacancy, at the 1/2⟨111⟩ 71° mixed dislocation in Mo, by defect", "Ir in place of Mo at the dislocations of Mo, by dislocation", "Substitutional Ir at the 1/2⟨111⟩ 71° mixed dislocation in bcc elements, by host"], "definition": "The defect's energy in the perfect crystal less that at its best place found at the core, each over the same cell without it, so that a positive value means attraction. The defect is defined by the atoms added and removed, and may take any shape.", "cell": "A periodic cell of 609 atoms, 8.1 Å long along the line, has two straight dislocations of opposite sign. Each lies 22 Å from the nearest other, and the cell was strained to cancel its mean normal stresses across the line, which leaves shear stresses of up to 0.6 GPa. One dislocation takes the defect.", "method": "Plane-wave PAW DFT in our DFT code, at 0 K, with no vibrations or spin–orbit coupling. Every run has a cutoff of 330 eV (the middle of its fade, and below the program's default for many elements) and Gaussian smearing of 0.25 eV. PBEsol relaxed the structures, at its own lattice. The values in r²SCAN and RPBE are single points on those, scaled to each one's own volume. Each supercell's energy follows our DFT code's search for lower electronic states, magnetic ones included. The reference is a perfect supercell of 216 atoms with the same length along the line. Forces are under 0.02 eV/Å, with the atoms over 11 Å across the line from the defect held, on a 1×1×2 k-mesh that is shifted by a quarter step. Half-shifted meshes of 2×2×8 and 3×3×8 in the two cells, run from the same moments with no new search, change PBEsol's binding by -0.08 eV, which is added to each method's value. They also decide between places within 0.08 eV.", "search": "At the core the learned potential PET-MAD made 33 relaxations, from unlike sites and from random leaps. DFT relaxed 6 structures: the lowest of those and some sites picked for their strain or bonding. The perfect crystal was searched likewise, with 1 in DFT.", "known_errors": "This kind of calculation narrowly missed its check against measurements. r²SCAN gave 9 of 13 bindings within a factor of 1.5 (median error 18%), while H in Al, N in Fe, O in Ta and Ag in Al were 36 to 70% too weak. Differences between like cases had 13 of 16 signs right, but a median error of 53%, where 50% was allowed. That covers only the hosts Al, Fe, Ni, Cu, Ag, Ta and W. In a test with embedded-atom potentials, this cell bound a vacancy 9% more strongly in W and 9% more strongly in Fe than a cell over twice as wide. In 5 DFT repeats, a line at least half as long again changed the binding by 0.015 eV (3%) on average. In 11 random cases, a search twice as wide and from another seed changed none by over 0.03 eV (3%). On nine bindings in Al, Cu, Mo and W, eight of them in smaller cells, r²SCAN in VASP differed by 0.012 eV (2%) on average, and by at most 0.035 eV (9%). On 27 in Al, Nb and Ta it differed by 0.029 eV (4%) on average, and most for Fe, whose moments differed too: by 0.12 eV (14%) in Ta, and by 0.23 eV in Nb, where our DFT code found no binding. In 58 tests of r²SCAN, PBEsol and RPBE on small cells, these settings gave forces within 0.5% of those at 600 eV with the default cores.", "binding_energy_eV": {"PBEsol": 0.86, "r²SCAN": 0.88, "RPBE": 0.83}, "agreement": "All find attraction. They span 0.05 eV, or 6% of their mean size.", "by_place": {"about": "PBEsol's binding at each unlike place that it relaxed, on the relaxations' mesh, plus the finer meshes' change of the best place's binding. So the other rows can be 0.1 eV off.", "columns": ["x from the core's middle (Å)", "y", "the clean site's volume (% over the crystal's)", "nearest atoms", "binding (eV)"], "rows": [[-1.2, -0.6, -3.4, "12 Mo at 2.49–3.04 Å", 0.86], [1.2, -0.6, -3.1, "12 Mo at 2.49–3.05 Å", 0.84], [-0.8, 1.8, 12.4, "10 Mo at 2.57–3.04 Å", 0.61], [0.9, 1.8, 11.9, "10 Mo at 2.57–3.09 Å", 0.6], [0.0, -2.8, -4.9, "14 Mo at 2.63–3.07 Å", 0.17], [-18.5, 0.2, 0.0, "14 Mo at 2.73–3.09 Å", -0.01, "between the dislocations"]]}, "structures_in_PBEsol": {"about": "Of the main states. Atoms are given in Å from the guest, with z along the line, and at the core y normal to {110}. The crystal's nearest neighbours are 2.71 Å apart. A Löwdin charge depends on its basis, and suits only a comparison of the two places.", "clean_core": {"atoms_unlike_the_crystal's_by_common_neighbour_analysis_in_2.71_ang_of_line": {"other": 4}}, "at_the_core": {"ang_from_the_core's_middle": 1.3, "side": "the extra half-plane's (compressed)", "clean_site's_Voronoi_volume_percent_over_the_crystal's": -3.4, "nearest_atoms": "12 Mo at 2.49–3.04 Å", "ang_off_its_site": 0.09, "host_atoms_that_moved_over_0.3_bonds": 0, "Lowdin_charge_e": 0.25, "moment_added_to_the_cell_muB": 0.0, "atoms": ["Ir 0.00 0.00 0.00", "Mo 2.33 0.14 0.87", "Mo -2.35 0.25 -0.86", "Mo -1.25 -2.13 0.96", "Mo 1.21 -2.20 -0.93", "Mo 0.04 0.08 2.71", "Mo 0.02 0.04 -2.72", "Mo -0.20 2.45 1.27", "Mo -0.28 2.39 -1.44", "Mo 2.29 0.10 -1.81", "Mo -2.27 0.23 1.84", "Mo -1.23 -2.10 -1.75", "Mo 1.20 -2.16 1.77", "Mo 2.86 2.49 -0.29", "Mo -3.09 2.55 0.21"]}, "in_the_perfect_crystal": {"nearest_atoms": "14 Mo at 2.74–3.09 Å", "ang_off_its_site": 0.0, "host_atoms_that_moved_over_0.3_bonds": 0, "Lowdin_charge_e": 0.24, "moment_added_to_the_cell_muB": 0.0, "atoms": ["Ir 0.00 0.00 0.00", "Mo 0.00 0.00 2.74", "Mo 0.00 0.00 -2.74", "Mo -2.59 0.00 -0.91", "Mo 2.59 0.00 0.91", "Mo -1.30 -2.24 0.91", "Mo 1.30 2.24 -0.91", "Mo 1.30 -2.24 -0.92", "Mo -1.30 2.25 0.92", "Mo -1.26 -2.18 -1.78", "Mo 1.26 2.18 1.78", "Mo 1.26 -2.18 1.78", "Mo -1.26 2.18 -1.78", "Mo -2.52 0.00 1.78", "Mo 2.52 0.00 -1.78"]}}, "run_times": ["PBEsol relaxation of the host alone in the dipole's cell, with a search for lower electronic states, in our DFT code (609 atoms): 175 s on one H200.", "a search of a defect's sites and shapes, with the learned potential PET-MAD, 2 runs (216 to 609 atoms): 52 to 102 s each on 16 vCPUs (Intel Xeon).", "PBEsol relaxation of the defect in the dipole's cell, with a search for lower electronic states, in our DFT code, 6 runs (609 atoms): 170 to 206 s each on one H100.", "PBEsol single point of the host alone in the dipole's cell, on a finer mesh, in our DFT code (609 atoms): 94 s on one H100.", "PBEsol single point of the defect in the dipole's cell, on a finer mesh, in our DFT code, 2 runs (609 atoms): 149 to 151 s each on one H100.", "r²SCAN single point of the defect in the dipole's cell, with a search for lower electronic states, in our DFT code (609 atoms): 272 s on one H100.", "r²SCAN single point of the host alone in the dipole's cell, with a search for lower electronic states, in our DFT code (609 atoms): 256 s on one H100.", "RPBE single point of the defect in the dipole's cell, with a search for lower electronic states, in our DFT code (609 atoms): 153 s on one H100.", "RPBE single point of the host alone in the dipole's cell, with a search for lower electronic states, in our DFT code (609 atoms): 140 s on one H200.", "PBEsol relaxation of the host alone in the perfect supercell, with a search for lower electronic states, in our DFT code (216 atoms): 694 s on 16 vCPUs (AMD EPYC).", "PBEsol relaxation of the defect in the perfect supercell, with a search for lower electronic states, in our DFT code (216 atoms): 1,573 s on 16 vCPUs (AMD EPYC).", "PBEsol single point of the host alone in the perfect supercell, on a finer mesh, in our DFT code (216 atoms): 24 s on one H100.", "PBEsol single point of the defect in the perfect supercell, on a finer mesh, in our DFT code (216 atoms): 30 s on one H200.", "r²SCAN single point of the defect in the perfect supercell, with a search for lower electronic states, in our DFT code (216 atoms): 2,230 s on 16 vCPUs (AMD EPYC).", "r²SCAN single point of the host alone in the perfect supercell, with a search for lower electronic states, in our DFT code (216 atoms): 1,395 s on 16 vCPUs (AMD EPYC).", "RPBE single point of the defect in the perfect supercell, with a search for lower electronic states, in our DFT code (216 atoms): 1,428 s on 16 vCPUs (AMD EPYC).", "RPBE single point of the host alone in the perfect supercell, with a search for lower electronic states, in our DFT code (216 atoms): 748 s on 16 vCPUs (AMD EPYC)."]}